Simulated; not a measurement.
{"material": "Pm-3m Ni₃Ge(111) on P4₁2₁2 TeO₂(101)", "family": "metals on semiconductors and insulators", "design": {"substrate": "TeO2", "film": "Ni3Ge", "fit": 1}, "method": "One abrupt interface between two stoichiometric slabs in vacuum, at 0 K, with the film strained to the substrate. Indices are on the axes of each space group's standard setting. Each crystal was relaxed beforehand in r²SCAN+rVV10 in VASP. The learned potential PET-MAD ranked its faces and endings, and with D3 chose the arrangement, and but for magnetic metals and some other magnets set the film's thinning and inner displacements and each slab's far face, which DFT holds as they are. r²SCAN+rVV10 in our DFT code (PAW, 480 eV, dipole correction) relaxed up to 6 Å on each side of the interface, and the same atoms of each slab alone, for up to three pairs of endings. The values are those of the pair with the highest work of separation less the cost of its two cuts, which is the potential's less what the bare slabs gain in DFT. Band edges are those of the unstrained bulk crystals in HSE06, plus any spin–orbit shift from r²SCAN in VASP, lined up by the atoms' potentials in each slab's middle, and followed to the interface along any field there.", "check_against_measurements": {"summary": "The barriers were compared with published measurements on 249 pairs, whatever face was measured and with a pair's two barriers related by its measured gap, and were 0.45 eV off for electrons and 0.53 for holes (root mean square), with the largest misses on wide gaps. Their differences between two substrates under one metal beat predicting none, though for electrons only narrowly without the gaps of over 5 eV, but those between two metals on one substrate didn't: they were 0.44 eV off against 0.38, though 70% of those measured at 0.2 eV or more had the right sign. The works were compared with those of 62 pairs, mostly from liquid drops on ceramics or glass and then raised by 28% (the median by which the solid metals' calculated surface energies exceed their liquids' measured surface tensions), and were 0.76 J/m² too high on average, most of all on nitrides, SiC and diamond, and their differences were worse than predicting none (1.04 against 0.54 J/m²). The dipole is unchecked. Where two metals' barriers were calculated to differ by 0.65 eV or more, the measured difference was typically a third of that, so a ranking of metals is the calculation's, and may not hold in real contacts. The 25 electron barriers that were calculated at 0.6 eV or less, with 1.5 eV or more for holes, were 0.5 eV too low on average. About a fifth of the library was added after this comparison: most of its magnets, ordered alloys and semimetals, every crystal of over 24 atoms, and those with Pr, Nd or a noble gas. Eleven electron barriers with those metals, seven of them Cr's, were then 0.77 eV off, or 0.43 without Cr on BN, which was 2.2 eV too low. Three more were stopped unfinished.", "properties": {"electron barrier": {"bar": "missed, with an error in a change of substrate of 0.63 eV, against a bar of 0.40 and 1.31 for predicting no change", "least_change_taken_as_resolved": "0.65 eV"}, "hole barrier": {"bar": "missed, with an error in a change of substrate of 0.80 eV, against a bar of 0.40 and 1.71 for predicting no change", "least_change_taken_as_resolved": "0.8 eV"}}, "failed": {"a barrier's change between two metals on one substrate": "an error of 0.44 eV, against a bar of 0.40 and 0.38 for predicting no change", "work of separation": "an error in a change of 1.04 J/m², against a bar of 0.45 and 0.54 for predicting no change"}}, "known_limit": "Against measurements of liquid metals on crystals with a gap, this method's works of separation did worse than predicting no change. They are those of ideal, clean faces, and can be many times the measured ones, above all on diamond, SiC and nitrides.", "warnings": ["Nothing tests how far the two crystals would react in time, or whether this interface could be grown. Other faces, endings or oxygen contents can give very different values."], "substrate": {"formula": "TeO2", "space_group": "P4_12_12", "lattice_lengths_A": [4.776, 4.776, 7.6], "face": "(101)", "cells_in_the_ending": 1, "outer_planes_before_relaxing": "TeO₂, TeO at 0.9 Å, O at 1.2 Å, TeO at 1.7 Å", "on_the_relaxed_bare_face": "each element's outermost atom lies at a depth of 0.0 Å for O and 0.1 Å for Te", "hse06_gap_eV": 4.13, "r2scan_rvv10_gap_without_spin_orbit_coupling_eV": 3.46, "spin_orbit_coupling_included": true, "bare_ionisation_energy_eV": 7.07, "bare_electron_affinity_eV": 2.94}, "film": {"formula": "Ni3Ge", "space_group": "Pm-3m", "lattice_lengths_A": [3.523, 3.523, 3.523], "face": "(111)", "cells_in_the_ending": 1, "outer_planes_before_relaxing": "Ni₃Ge, Ni₃Ge at 2.0 Å", "on_the_relaxed_bare_face": "each element's outermost atom lies at a depth of 0.0 Å for Ge and 0.1 Å for Ni", "note": "The lattice lengths are the unstrained crystal's, and the bare levels the strained film's.", "bare_work_function_eV": 5.05}, "fit": "2 cells of Ni₃Ge(111) on 1 of TeO₂(101), with [10-1] along [010], in 42.9 Å² and 108 atoms; the film is strained by +4.0% and −4.2% in the plane and +0.3% along its normal", "values": {"electron_barrier_eV": 1.66, "hole_barrier_eV": 2.47, "work_of_separation_J_per_m2": 1.02, "shortest_distance_across_A": 1.98, "interface_dipole_eV": 0.45}, "standard_errors": {}, "definitions": {"electron_barrier_eV": "The substrate's conduction edge less the Fermi level.", "hole_barrier_eV": "The Fermi level less the substrate's valence edge.", "work_of_separation_J_per_m2": "The energy to part the interface into two relaxed slabs, with the film still strained.", "shortest_distance_across_A": "The shortest distance between an atom of the substrate and one of the film.", "interface_dipole_eV": "How far joining raises the film's levels against the substrate's, from where a common vacuum level puts them."}, "search": ["the learned potential PET-MAD, with D3's dispersion, relaxed 32 placings, and has a work of separation of 1.17 J/m² for this one", "TeO₂ ends, before relaxing and in one cell of its face, in TeO₂, TeO at 0.9 Å, O at 1.2 Å, TeO at 1.7 Å", "Ni₃Ge ends, before relaxing and in one cell of its face, in Ni₃Ge, Ni₃Ge at 2.0 Å"], "other_endings": [], "bonding": "shortest distance across 1.98 Å (Ni–O, the film's atom first); contacts within 1.17 times their covalent radii and 0.7 Å of both atoms' shortest: Ni–O 7.0 per nm² at 1.98–2.12 Å, Ni–Te 4.7 per nm² at 2.39–2.56 Å", "structure": {"cell_A": [[4.776, 0.0, 0.0], [0.0, 8.976, 0.0], [0.0, 0.0, 44.8]], "symbols": "Te O O O Te O O Te O O O Te Te O O O Te O O Te O O O Te Te O O O Te O O Te O O O Te Te O O O Te O O Te O O O Te Te O O O Te O O Te O O O Te Ni Ni Ni Ge Ni Ni Ni Ge Ni Ni Ni Ge Ni Ni Ni Ge Ni Ni Ni Ge Ni Ni Ni Ge Ni Ni Ni Ge Ni Ni Ni Ge Ni Ni Ni Ge Ni Ni Ni Ge Ni Ni Ni Ge Ni Ni Ni Ge", "substrate_atoms": 60, "positions_from_the_learned_potential_A": [[4.73, 7.47, 6.91], [0.72, 5.41, 7.05], [3.87, 0.23, 6.81], [4.03, 2.97, 7.31], [2.68, 1.7, 7.64], [3.37, 6.71, 7.99], [1.03, 8.15, 8.4], [0.17, 4.39, 8.53], [1.56, 3.12, 8.79], [1.62, 5.57, 9.68], [3.11, 1.05, 9.38], [2.27, 7.32, 9.67], [4.69, 1.4, 10.82], [0.66, 7.74, 10.98], [4.13, 3.18, 11.03], [3.63, 5.8, 11.54], [2.5, 4.29, 11.84], [3.54, 0.51, 12.04], [1.16, 1.86, 12.46], [0.11, 7.05, 12.67], [1.23, 5.57, 12.95], [1.73, 8.14, 13.48], [3.04, 3.69, 13.54], [2.28, 0.96, 13.68], [4.67, 3.95, 14.87], [0.66, 1.22, 15.01], [4.12, 5.74, 15.07], [3.62, 8.32, 15.6], [2.5, 6.83, 15.88], [3.54, 3.05, 16.09], [1.16, 4.4, 16.51], [0.11, 0.62, 16.71], [1.23, 8.11, 17.0], [1.73, 1.71, 17.52], [3.04, 6.23, 17.59], [2.28, 3.5, 17.72], [4.67, 6.49, 18.92], [0.66, 3.76, 19.05], [4.12, 8.29, 19.12], [3.62, 1.88, 19.64], [2.5, 0.4, 19.93], [3.54, 5.59, 20.13], [1.16, 6.94, 20.55], [0.11, 3.17, 20.77], [1.23, 1.67, 21.11], [1.76, 4.27, 21.58], [3.04, 8.66, 21.6], [2.31, 6.07, 21.77], [4.65, 0.11, 22.95], [0.82, 6.38, 23.27], [3.85, 1.83, 22.97], [4.09, 4.25, 23.84], [2.61, 3.06, 24.06], [3.51, 8.23, 24.23], [1.14, 0.88, 24.43], [0.21, 5.74, 24.97], [1.73, 4.64, 25.46], [1.27, 7.34, 25.82], [3.2, 2.17, 25.64], [2.32, 0.07, 25.77], [4.31, 7.51, 37.86], [0.72, 0.77, 37.87], [1.92, 7.51, 37.87], [3.11, 0.79, 37.99], [4.29, 1.57, 35.88], [3.11, 8.32, 35.88], [1.91, 1.57, 35.88], [0.72, 8.31, 35.89], [1.91, 0.12, 33.86], [3.11, 2.36, 33.86], [4.3, 0.12, 33.86], [0.72, 2.36, 33.86], [4.26, 7.64, 31.86], [0.74, 0.89, 31.81], [1.88, 7.59, 31.83], [3.13, 0.89, 31.85], [4.43, 1.59, 29.67], [3.01, 8.42, 29.83], [2.06, 1.82, 29.9], [0.65, 8.34, 29.85], [1.55, 0.5, 28.0], [0.8, 7.05, 27.73], [3.96, 0.07, 27.7], [0.7, 2.64, 27.81], [1.92, 3.02, 37.86], [3.11, 5.25, 37.87], [4.31, 3.03, 37.87], [0.72, 5.28, 37.99], [1.91, 6.06, 35.88], [0.72, 3.84, 35.88], [4.3, 6.06, 35.88], [3.11, 3.82, 35.89], [4.3, 4.6, 33.86], [0.72, 6.85, 33.86], [1.91, 4.6, 33.86], [3.11, 6.85, 33.86], [1.86, 3.18, 31.88], [3.12, 5.36, 31.81], [4.25, 3.09, 31.75], [0.73, 5.37, 31.87], [1.95, 6.1, 29.78], [0.75, 3.95, 29.81], [4.37, 6.19, 29.84], [3.13, 3.93, 29.72], [4.31, 4.76, 27.79], [3.12, 2.48, 27.64], [1.9, 4.74, 27.54], [3.18, 6.82, 27.91]], "relaxed_positions_A": [[4.73, 7.47, 6.91], [0.72, 5.41, 7.05], [3.87, 0.23, 6.81], [4.03, 2.97, 7.31], [2.68, 1.7, 7.64], [3.37, 6.71, 7.99], [1.03, 8.15, 8.4], [0.17, 4.39, 8.53], [1.56, 3.12, 8.79], [1.62, 5.57, 9.68], [3.11, 1.05, 9.38], [2.27, 7.32, 9.67], [4.69, 1.4, 10.82], [0.66, 7.74, 10.98], [4.13, 3.18, 11.03], [3.63, 5.8, 11.54], [2.5, 4.29, 11.84], [3.54, 0.51, 12.04], [1.16, 1.86, 12.46], [0.11, 7.05, 12.67], [1.23, 5.57, 12.95], [1.73, 8.14, 13.48], [3.04, 3.69, 13.54], [2.28, 0.96, 13.68], [4.67, 3.95, 14.87], [0.66, 1.22, 15.01], [4.12, 5.74, 15.07], [3.62, 8.32, 15.6], [2.5, 6.83, 15.88], [3.54, 3.05, 16.09], [1.16, 4.4, 16.51], [0.11, 0.62, 16.71], [1.23, 8.11, 17.0], [1.73, 1.71, 17.52], [3.04, 6.23, 17.59], [2.28, 3.5, 17.72], [4.67, 6.49, 18.92], [0.66, 3.76, 19.05], [4.12, 8.29, 19.12], [3.62, 1.88, 19.64], [2.5, 0.4, 19.93], [3.54, 5.59, 20.13], [1.16, 6.94, 20.55], [0.12, 3.17, 20.77], [1.23, 1.67, 21.08], [1.75, 4.27, 21.58], [3.02, 8.68, 21.6], [2.31, 6.07, 21.77], [4.65, 0.07, 22.95], [0.83, 6.37, 23.25], [3.87, 1.81, 23.0], [4.08, 4.24, 23.83], [2.63, 3.04, 24.06], [3.53, 8.17, 24.2], [1.15, 0.81, 24.42], [0.23, 5.74, 24.95], [1.72, 4.62, 25.45], [1.29, 7.3, 25.83], [3.16, 2.18, 25.66], [2.32, 0.05, 25.77], [4.29, 7.5, 37.9], [0.7, 0.76, 37.91], [1.9, 7.51, 37.9], [3.09, 0.78, 38.03], [4.27, 1.57, 35.92], [3.08, 8.32, 35.92], [1.89, 1.56, 35.91], [0.7, 8.3, 35.92], [1.89, 0.11, 33.9], [3.08, 2.35, 33.9], [4.28, 0.11, 33.9], [0.7, 2.35, 33.89], [4.23, 7.65, 31.89], [0.72, 0.89, 31.82], [1.85, 7.57, 31.85], [3.1, 0.9, 31.9], [4.37, 1.61, 29.71], [2.98, 8.45, 29.87], [2.01, 1.82, 29.9], [0.62, 8.35, 29.86], [1.56, 0.48, 28.0], [0.8, 7.02, 27.73], [3.95, 0.07, 27.75], [0.67, 2.62, 27.84], [1.9, 3.01, 37.9], [3.08, 5.25, 37.91], [4.28, 3.02, 37.9], [0.7, 5.27, 38.03], [1.88, 6.05, 35.92], [0.7, 3.83, 35.92], [4.28, 6.05, 35.91], [3.08, 3.81, 35.92], [4.28, 4.6, 33.9], [0.7, 6.84, 33.9], [1.89, 4.6, 33.9], [3.08, 6.84, 33.89], [1.84, 3.18, 31.91], [3.1, 5.36, 31.82], [4.23, 3.09, 31.79], [0.7, 5.37, 31.91], [1.94, 6.1, 29.78], [0.72, 3.97, 29.84], [4.36, 6.21, 29.88], [3.1, 3.91, 29.76], [4.28, 4.76, 27.86], [3.1, 2.47, 27.67], [1.85, 4.71, 27.56], [3.19, 6.83, 27.94]], "largest_force_eV_per_A": 0.07}, "run_times": ["structure search with the learned potential PET-MAD and D3 (108 atoms): 322 s on 16 vCPUs (AMD EPYC).", "r²SCAN+rVV10 potentials and edges of a bulk crystal in our DFT code (12 atoms): 5 s on 16 vCPUs (AMD EPYC).", "HSE06 band edges of a bulk crystal in our DFT code (12 atoms): 10 s on 16 vCPUs (AMD EPYC).", "r²SCAN+rVV10 relaxation of a slab in our DFT code, 3 runs (48 to 108 atoms): 49 to 342 s each on 16 vCPUs (Intel Xeon).", "r²SCAN+rVV10 single point of a slab in our DFT code, 3 runs (48 to 108 atoms): 44 to 405 s each on 16 vCPUs (AMD EPYC, Intel Xeon)."]}